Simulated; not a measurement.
{"series": "The size of Au on a site of Ga in crystals with a gap, at the charge -2", "what_changes": "the host", "about": "These values are gathered from the members' own records, and the series may have further members that aren't given here. A pair of members is compared in the methods that have both. The methods disagree on it if two put it in opposite orders, each by more than any stated margin, and it's otherwise too close to tell if one is within that margin. Signs are counted likewise. A percentage is null where the mean size is within the margin. Agreement between methods doesn't show that they're right.", "quantities": [{"quantity": "the relaxation volume with the Fermi level tied to the valence band's edge, in Å³", "methods_and_checks": ["Plane-wave PAW DFT, from supercells' stresses, with each method on its own lattice. Against measurements, and as a share of their mean size, HSE06 missed the volumes of 12 dopants in Si, Ge, GaAs and diamond by 20% on average, the pressure shifts of 16 levels in Si, Ge, GaAs and InP by 19%, and the traceless dipoles of 6 defects in Si and diamond by 26%, with every clear sign right. Most of those levels' shifts are largely the band's own. No other host was checked, and so no oxide or nitride."], "members": [{"member": "zinc-blende GaAs", "HSE06": 6.1, "DD-r²SCAN": 6.2, "r²SCAN": 6.2}, {"member": "zinc-blende GaP", "HSE06": 3.4, "DD-r²SCAN": 3.4, "r²SCAN": 3.2}], "agreement": {"margin": 0.7, "all methods": {"on_each_member's_sign": {"agree": 2, "disagree": 0}, "on_each_pair's_order": {"agree": 1, "disagree": 0}}, "DD-r²SCAN against HSE06": {"on_each_member's_sign": {"agree": 2, "disagree": 0}, "on_each_pair's_order": {"agree": 1, "disagree": 0}, "mean_difference": 0.05, "mean_absolute_difference_as_percent_of_the_mean_size": 1.1, "mean_absolute_difference_in_changes_between_members_as_percent_of_their_mean_size": 3.7}, "r²SCAN against HSE06": {"on_each_member's_sign": {"agree": 2, "disagree": 0}, "on_each_pair's_order": {"agree": 1, "disagree": 0}, "mean_difference": -0.05, "mean_absolute_difference_as_percent_of_the_mean_size": 3.2, "mean_absolute_difference_in_changes_between_members_as_percent_of_their_mean_size": 11.1}}}]}